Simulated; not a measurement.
{"formula": "AgAlSiSe4", "space_group": "I-4", "property": "surface energy and band edges", "of": {"face": "(1 1 2)", "terminations": ["half a plane of Se, with Se at 0.09 Å beneath it as cut", "half a plane of Se, with AgAlSi at 2.29 Å beneath it as cut"]}, "method": {"name": "r²SCAN+rVV10 on a slab", "program": "dft"}, "notes": ["The cut leaves half of one plane on each side, and a face that ends in a whole plane can have very different values.", "The cut breaks 3.8 Ag–Se (2.64 Å) and 3.8 Al–Se (2.41 Å) bonds per nm², for the two new faces together.", "The slab's two sides differ, so its energy and stress are their means, and any pair of numbers is in the order of the terminations.", "The slab is bare and stoichiometric. A learned potential (PET-OMat) chose its cut.", "The remaining notes are on the crystal's structure and ground state.", "r²SCAN+rVV10 puts Cu's and Ag's filled d levels too high, so such a compound's gap is typically 0.6 to 1.1 eV too narrow, and can close."], "caution": "Some of these results are doubtful; see the notes after them.", "structure": {"cell": {"a": 5.766, "c": 10.184}, "sites": [["Ag", "2a", 0, 0, 0], ["Al", "2c", 0, 0.5, 0.25], ["Si", "2b", 0, 0, 0.5], ["Se", "8g", 0.2166, 0.2304, 0.6354]], "relaxed_in": "r²SCAN+rVV10", "starting_structure": "a guess, made by putting other elements into a structure that a learned potential had relaxed, and scaling its cell", "slab": {"atoms": 42, "thickness_A": 19.1, "surface_cell": {"a": 6.52, "b": 8.15, "gamma": 90.0}}}, "values": {"mean_surface_energy_J_per_m2": null, "ionisation_energy_eV": null, "electron_affinity_eV": null}, "ground_state": {"method": "r²SCAN+rVV10", "program": "dft", "energy_above_hull_meV_per_atom": 0, "magnetic_order": "none"}, "notes_on_the_results": {"notes": ["As cut, the slab has an electric field inside, from a polar cut or from charge that passes between its sides, and it wasn't relaxed. Another termination of this face needn't have one. Such a field tilts a slab's levels, and makes its energy depend on its thickness. So its figures are unreliable, and none is given as a value."], "on_the_method": {"known_error": "None applies, since it gives no value."}}, "run_times": {"this_property": ["The learned potential PET-OMat, first guess at the structure, which DFT may not use (7 atoms): 10 s on 4 vCPUs (Intel Xeon).", "The learned potential PET-OMat, screening and relaxations of candidate slabs, 4 runs (at most 128 atoms): from 50 s (1 face) to 4.6 min (13 faces) on 16 vCPUs, summing to 7.9 min.", "r²SCAN+rVV10 single point, 24 runs: from 25 s (28 atoms, 16 k-points, cell with vacuum) to 9.3 min (84 atoms, 42 k-points, cell with vacuum) on 16 vCPUs (Intel Xeon), summing to 62 min.", "r²SCAN+rVV10 single point, 6 runs: from 17 s (7 atoms, 96 k-points) to 29 s (14 atoms, 48 k-points) on 4 vCPUs (Intel Xeon), summing to 2.2 min.", "r²SCAN+rVV10 relaxation in a fixed cell, 5 runs (cell with vacuum): from 73 s (42 atoms, 6 k-points, 6 steps) to 15 min (84 atoms, 20 k-points, 13 steps) on 16 vCPUs (Intel Xeon), summing to 28 min.", "r²SCAN+rVV10 single point with band energies, 2 runs (cell with vacuum): 2.5 min (56 atoms, 8 k-points, bands at 22 k-points) and 12 min (84 atoms, 42 k-points, bands at 17 k-points) on 16 vCPUs (Intel Xeon).", "r²SCAN+rVV10 single point with band energies (7 atoms, 4×4×4 k-mesh, bands at 1 k-point): 11 s on 4 vCPUs (Intel Xeon).", "HSE06 single point with band energies (7 atoms, 4×4×4 k-mesh, bands at 4 k-points): 26 s on 16 vCPUs (AMD EPYC).", "HSE06 single point, 2 runs (6 k-points, cell with vacuum): 4.7 min (42 atoms) and 12 min (56 atoms) on 16 vCPUs (Intel Xeon).", "Together these used 35 vCPU-hours.", "These runs were for 6 cuts of its faces together."]}}